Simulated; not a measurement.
{"material": "Fd-3m SrPd₂(110) on Cmcm Sr₂Ta₂O₇(010)", "family": "metals on semiconductors and insulators", "design": {"substrate": "Sr2Ta2O7", "film": "SrPd2", "fit": 1}, "method": "One abrupt interface between two stoichiometric slabs in vacuum, at 0 K, with the film strained to the substrate. Each crystal was relaxed beforehand in r²SCAN+rVV10 in VASP. The learned potential PET-MAD ranked its faces and endings, and with D3 chose the arrangement, and but for a ferromagnet set the film's thinning and inner displacements and each slab's far face, which DFT holds as they are. r²SCAN+rVV10 in our DFT code (PAW, 480 eV, dipole correction) relaxed up to 6 Å on each side of the interface, and the same atoms of each slab alone, for up to three pairs of endings. The values are those of the pair with the highest work of separation less what its two cuts cost in the potential. Band edges are those of the unstrained bulk crystals in HSE06, plus any spin–orbit shift from r²SCAN in VASP, lined up by the atoms' potentials in each slab's middle, and followed to the interface along any field there.", "check_against_measurements": {"summary": "The barriers were compared with published measurements on 249 pairs, whatever face was measured and with a pair's two barriers related by its measured gap, and were 0.45 eV off for electrons and 0.53 for holes (root mean square), with the largest misses on wide gaps. Their differences between two substrates under one metal beat predicting none, though for electrons only narrowly without the gaps of over 5 eV, but those between two metals on one substrate didn't: they were 0.44 eV off against 0.38, though 70% of those measured at 0.2 eV or more had the right sign. The works were compared with those of 62 pairs, mostly from liquid drops on ceramics or glass and then raised by 28% (the median by which the solid metals' calculated surface energies exceed their liquids' measured surface tensions), and were 0.76 J/m² too high on average, most of all on nitrides, SiC and diamond, and their differences were worse than predicting none (1.04 against 0.54 J/m²). The dipole is unchecked. Where two metals' barriers were calculated to differ by 0.65 eV or more, the measured difference was typically a third of that, so a ranking of metals is the calculation's, and may not hold in real contacts. The 25 electron barriers that were calculated at 0.6 eV or less, with 1.5 eV or more for holes, were 0.5 eV too low on average. About a fifth of the library was added after this comparison: most of its magnets, ordered alloys and semimetals, every crystal of over 24 atoms, and those with Pr, Nd or a noble gas. Eleven electron barriers with those metals, seven of them Cr's, were then 0.77 eV off, or 0.43 without Cr on BN, which was 2.2 eV too low. Three more were stopped unfinished.", "properties": {"electron barrier": {"bar": "missed, with an error in a change of substrate of 0.63 eV, against a bar of 0.40 and 1.31 for predicting no change", "least_change_taken_as_resolved": "0.65 eV"}, "hole barrier": {"bar": "missed, with an error in a change of substrate of 0.80 eV, against a bar of 0.40 and 1.71 for predicting no change", "least_change_taken_as_resolved": "0.8 eV"}}, "failed": {"a barrier's change between two metals on one substrate": "an error of 0.44 eV, against a bar of 0.40 and 0.38 for predicting no change", "work of separation": "an error in a change of 1.04 J/m², against a bar of 0.45 and 0.54 for predicting no change"}}, "known_limit": "Against measurements of liquid metals on crystals with a gap, this method's works of separation did worse than predicting no change. They are those of ideal, clean faces, and can be many times the measured ones, above all on diamond, SiC and nitrides. Where a line on other endings gives only their values, their warnings weren't printed. Such an ending may have a field, charge in its bands, next to no gap or rearranged atoms, as about half of those in a test of junctions did. Our DFT code often warns that a k-mesh, which is shifted off Γ, lacks the crystal's symmetry. For 107 bulk crystals with that warning, the HSE06 gaps were within 0.1 eV of VASP's. Its effect on the slabs is untested.", "warnings": ["Nothing tests whether the two crystals would react, or whether this interface could be grown. Other faces, endings or oxygen contents can give very different values."], "caution": "Some of these results are doubtful; see the notes after them.", "substrate": {"formula": "Sr2Ta2O7", "space_group": "Cmcm", "lattice_lengths_A": [3.955, 27.185, 5.689], "face": "(010)", "cells_in_the_ending": 1, "outer_planes_before_relaxing": "SrO₂, TaO at 1.6 Å", "hse06_gap_eV": 4.36, "spin_orbit_coupling_included": true, "bare_ionisation_energy_eV": 7.44, "bare_electron_affinity_eV": 3.08}, "film": {"formula": "SrPd2", "space_group": "Fd-3m", "lattice_lengths_A": [7.834, 7.834, 7.834], "face": "(110)", "cells_in_the_ending": 1, "outer_planes_before_relaxing": "Sr₂Pd₂, Pd₂ at 1.4 Å, Sr₂Pd₂ at 2.8 Å", "bare_work_function_eV": 2.81}, "fit": "1 cell of SrPd₂(110) on 2 of Sr₂Ta₂O₇(010), with [1-10] along [001], in 45.0 Å² and 118 atoms; the film is strained by +2.7% and +1.0% in the plane and −1.4% along its normal", "values": {"electron_barrier_eV": 0.02, "hole_barrier_eV": 4.34, "work_of_separation_J_per_m2": 1.19, "shortest_distance_across_A": 2.57, "interface_dipole_eV": -0.29}, "standard_errors": {"work_of_separation_J_per_m2": 0.02, "electron_barrier_eV": 0.2, "hole_barrier_eV": 0.2, "interface_dipole_eV": 0.48, "shortest_distance_across_A": 0.22}, "definitions": {"electron_barrier_eV": "The substrate's conduction edge less the Fermi level.", "hole_barrier_eV": "The Fermi level less the substrate's valence edge.", "work_of_separation_J_per_m2": "The energy to part the interface into two relaxed slabs, with the film still strained.", "shortest_distance_across_A": "The shortest distance between an atom of the substrate and one of the film.", "interface_dipole_eV": "How far joining raises the film's levels against the substrate's, from where a common vacuum level puts them.", "standard_errors": "Rough allowances for tied endings, a field in a slab or charge in r²SCAN's bands. They aren't statistical, and leave out the method's own error."}, "search": ["the learned potential PET-MAD, with D3's dispersion, relaxed 30 placings of 3 pairs of endings, and has a work of separation of 1.33 J/m² for this one", "Sr₂Ta₂O₇ ends, before relaxing and in one cell of its face, in SrO₂, TaO at 1.6 Å", "SrPd₂ ends, before relaxing and in one cell of its face, in Sr₂Pd₂, Pd₂ at 1.4 Å, Sr₂Pd₂ at 2.8 Å"], "other_endings": ["in the same DFT with SrPd₂ ending in Pd, Sr₂Pd₂ at 1.4 Å, Pd₂ at 2.8 Å, which ranks 0.01 J/m² behind: electron barrier 0.06 eV, hole barrier 4.30 eV, dipole +0.34 eV and work of separation 1.15 J/m²", "in the same DFT with SrPd₂ ending in Pd₂, Sr₂Pd₂ at 1.4 Å, Pd₂ at 2.8 Å, which ranks 0.01 J/m² behind: electron barrier 0.05 eV, hole barrier 4.31 eV, dipole +0.68 eV and work of separation 1.18 J/m²", "another pair of endings ties with the first, in this ranking or in the potential's alone, so its values could have come first"], "bonding": "shortest distance across 2.57 Å (Sr–O, the film's atom first); contacts within 1.17 times their covalent radii and 0.7 Å of both atoms' shortest: Sr–O 8.9 per nm² at 2.57–2.62 Å, Pd–Sr 4.4 per nm² at 3.05–3.06 Å", "structure": {"cell_A": [[0.0, 5.689, 0.0], [-7.91, 0.0, 0.0], [0.0, 0.0, 53.76]], "symbols": "Sr O O Ta O O O Ta Sr O O O O Sr Ta O O O Ta O O Sr Sr O O Ta O O O Ta Sr O O O O Sr Ta O O O Ta O O Sr Sr O O Ta O O O Ta Sr O O O O Sr Ta O O O Ta O O Sr Sr O O Ta O O O Ta Sr O O O O Sr Ta O O O Ta O O Sr Pd Pd Sr Sr Pd Pd Pd Pd Sr Sr Pd Pd Pd Pd Sr Sr Pd Pd Pd Pd Sr Sr Pd Pd Pd Pd Sr Sr Pd Pd", "substrate_atoms": 88, "positions_from_the_learned_potential_A": [[-3.95, 4.26, 7.79], [-1.98, 2.86, 7.29], [-1.98, 5.66, 7.3], [-1.98, 1.42, 8.4], [-3.95, 1.42, 8.77], [-1.98, 2.82, 10.13], [-1.98, 0.03, 10.14], [-1.97, 4.27, 11.36], [-3.95, 1.42, 11.37], [-3.95, 4.27, 11.57], [-1.98, 2.84, 12.85], [-1.98, 0.0, 12.85], [-0.0, 1.42, 14.13], [-0.0, 4.27, 14.3], [-1.98, 1.42, 14.35], [-1.98, 2.89, 15.55], [-1.98, 5.64, 15.55], [-0.0, 4.27, 16.91], [-1.98, 4.27, 17.2], [-1.98, 2.91, 18.47], [-1.98, 5.63, 18.47], [-0.0, 1.42, 18.64], [-1.98, 4.27, 20.65], [-3.95, 2.78, 20.82], [-3.95, 0.06, 20.82], [-3.95, 1.42, 22.09], [-1.98, 1.42, 22.38], [-0.0, 2.8, 23.74], [-0.0, 0.05, 23.74], [-3.95, 4.27, 24.94], [-1.98, 1.42, 24.99], [-1.98, 4.27, 25.16], [-3.95, 2.84, 26.44], [-3.95, 0.0, 26.44], [-1.98, 1.44, 27.71], [-2.01, 4.26, 27.91], [-3.93, 1.42, 27.91], [-3.95, 2.86, 29.19], [-3.91, 5.66, 29.18], [-1.99, 4.23, 30.72], [-3.99, 4.28, 30.89], [-7.65, 2.89, 31.99], [-7.69, 5.68, 31.98], [-1.85, 1.47, 32.1], [-7.91, 4.26, 7.79], [-5.93, 2.86, 7.29], [-5.93, 5.66, 7.3], [-5.93, 1.42, 8.4], [-7.91, 1.42, 8.77], [-5.94, 2.82, 10.13], [-5.93, 0.03, 10.14], [-5.93, 4.27, 11.36], [-7.9, 1.42, 11.37], [-7.91, 4.27, 11.57], [-5.93, 2.84, 12.85], [-5.93, 0.0, 12.85], [-3.95, 1.42, 14.13], [-3.95, 4.27, 14.3], [-5.93, 1.42, 14.35], [-5.93, 2.89, 15.55], [-5.93, 5.64, 15.55], [-3.95, 4.27, 16.91], [-5.93, 4.27, 17.2], [-5.93, 2.91, 18.47], [-5.93, 5.63, 18.47], [-3.95, 1.42, 18.64], [-5.93, 4.27, 20.65], [0.0, 2.78, 20.82], [0.0, 0.06, 20.82], [0.0, 1.42, 22.09], [-5.93, 1.42, 22.38], [-3.95, 2.8, 23.74], [-3.95, 0.05, 23.74], [0.0, 4.27, 24.94], [-5.93, 1.42, 24.99], [-5.93, 4.27, 25.16], [0.0, 2.84, 26.44], [0.0, 0.0, 26.44], [-5.94, 1.4, 27.86], [-5.91, 4.27, 27.82], [-0.03, 1.42, 27.86], [-0.01, 2.86, 29.18], [-0.05, 5.66, 29.17], [-5.92, 4.31, 30.34], [-7.9, 4.28, 30.77], [-4.23, 2.82, 32.0], [-4.19, 0.07, 31.99], [-5.95, 1.44, 30.7], [-0.27, 1.45, 46.47], [-4.1, 4.3, 46.47], [-4.95, 1.45, 45.66], [-7.33, 4.3, 45.65], [-2.19, 0.03, 45.11], [-2.19, 2.87, 45.11], [-4.21, 4.3, 43.88], [-0.16, 1.45, 43.88], [-1.18, 4.3, 42.57], [-3.2, 1.45, 42.57], [-6.14, 2.87, 42.59], [-6.14, 0.03, 42.59], [-0.21, 1.45, 41.21], [-4.16, 4.3, 41.21], [-5.17, 1.45, 39.85], [-7.11, 4.3, 39.85], [-2.19, 0.03, 39.85], [-2.19, 2.87, 39.85], [-4.2, 4.29, 38.48], [-0.17, 1.45, 38.48], [-1.14, 4.3, 37.22], [-3.22, 1.45, 37.22], [-6.15, 2.87, 37.06], [-6.15, 0.03, 37.06], [-0.13, 1.45, 35.72], [-4.27, 4.29, 35.74], [-4.85, 1.45, 34.13], [-7.39, 4.29, 34.13], [-2.2, 0.02, 34.79], [-2.2, 2.89, 34.78]], "relaxed_positions_A": [[-3.95, 4.26, 7.79], [-1.98, 2.86, 7.29], [-1.98, 5.66, 7.3], [-1.98, 1.42, 8.4], [-3.95, 1.42, 8.77], [-1.98, 2.82, 10.13], [-1.98, 0.03, 10.14], [-1.97, 4.27, 11.36], [-3.95, 1.42, 11.37], [-3.95, 4.27, 11.57], [-1.98, 2.84, 12.85], [-1.98, 0.0, 12.85], [0.0, 1.42, 14.13], [0.0, 4.27, 14.3], [-1.98, 1.42, 14.35], [-1.98, 2.89, 15.55], [-1.98, 5.64, 15.55], [0.0, 4.27, 16.91], [-1.98, 4.27, 17.2], [-1.98, 2.91, 18.47], [-1.98, 5.63, 18.47], [0.0, 1.42, 18.64], [-1.98, 4.27, 20.65], [-3.95, 2.78, 20.82], [-3.95, 0.06, 20.82], [-3.95, 1.42, 22.09], [-1.98, 1.42, 22.38], [0.0, 2.8, 23.74], [0.0, 0.05, 23.74], [-3.95, 4.27, 24.94], [-1.98, 1.42, 24.99], [-1.98, 4.27, 25.16], [-3.95, 2.84, 26.44], [-3.95, 0.0, 26.44], [-1.98, 1.44, 27.72], [-2.01, 4.26, 27.93], [-3.93, 1.42, 27.92], [-3.95, 2.87, 29.19], [-3.91, 5.65, 29.18], [-1.99, 4.23, 30.73], [-3.99, 4.28, 30.89], [-7.64, 2.89, 32.0], [-7.68, 5.68, 31.99], [-1.85, 1.47, 32.08], [-7.91, 4.26, 7.79], [-5.93, 2.86, 7.29], [-5.93, 5.66, 7.3], [-5.93, 1.42, 8.4], [-7.91, 1.42, 8.77], [-5.94, 2.82, 10.13], [-5.93, 0.03, 10.14], [-5.93, 4.27, 11.36], [-7.9, 1.42, 11.37], [-7.91, 4.27, 11.57], [-5.93, 2.84, 12.85], [-5.93, 0.0, 12.85], [-3.95, 1.42, 14.13], [-3.95, 4.27, 14.3], [-5.93, 1.42, 14.35], [-5.93, 2.89, 15.55], [-5.93, 5.64, 15.55], [-3.95, 4.27, 16.91], [-5.93, 4.27, 17.2], [-5.93, 2.91, 18.47], [-5.93, 5.63, 18.47], [-3.95, 1.42, 18.64], [-5.93, 4.27, 20.65], [0.0, 2.78, 20.82], [0.0, 0.06, 20.82], [0.0, 1.42, 22.09], [-5.93, 1.42, 22.38], [-3.95, 2.8, 23.74], [-3.95, 0.05, 23.74], [0.0, 4.27, 24.94], [-5.93, 1.42, 24.99], [-5.93, 4.27, 25.16], [0.0, 2.84, 26.44], [0.0, 0.0, 26.44], [-5.93, 1.4, 27.87], [-5.91, 4.27, 27.85], [-0.03, 1.42, 27.88], [-0.01, 2.87, 29.18], [-0.05, 5.66, 29.17], [-5.92, 4.3, 30.35], [-7.9, 4.28, 30.78], [-4.23, 2.82, 32.01], [-4.19, 0.06, 32.0], [-5.95, 1.43, 30.71], [-0.27, 1.45, 46.49], [-4.1, 4.3, 46.49], [-4.96, 1.45, 45.68], [-7.33, 4.3, 45.67], [-2.19, 0.03, 45.13], [-2.19, 2.87, 45.13], [-4.21, 4.3, 43.9], [-0.16, 1.45, 43.9], [-1.18, 4.3, 42.59], [-3.21, 1.45, 42.59], [-6.15, 2.87, 42.61], [-6.15, 0.03, 42.61], [-0.21, 1.45, 41.23], [-4.17, 4.3, 41.23], [-5.18, 1.45, 39.87], [-7.11, 4.3, 39.87], [-2.19, 0.03, 39.87], [-2.19, 2.87, 39.87], [-4.19, 4.3, 38.49], [-0.2, 1.45, 38.49], [-1.15, 4.3, 37.22], [-3.22, 1.45, 37.22], [-6.15, 2.87, 37.08], [-6.15, 0.03, 37.08], [-0.13, 1.45, 35.72], [-4.28, 4.3, 35.74], [-4.87, 1.45, 34.12], [-7.38, 4.29, 34.14], [-2.2, 0.01, 34.75], [-2.2, 2.89, 34.75]], "largest_force_eV_per_A": 0.041}, "notes_on_the_results": {"warnings": ["The Fermi level has reached r²SCAN's own conduction band, whose carriers hold it back, so the barriers are less sure. The edges are read just behind the relaxed atoms.", "The interface has rearranged, moving an atom of Sr in Sr₂Ta₂O₇ by 1.5 Å. The work includes that, and another search could end elsewhere."]}, "run_times": ["structure search with the learned potential PET-MAD and D3 (118 atoms): 288 s on 16 vCPUs (AMD EPYC).", "r²SCAN+rVV10 potentials and edges of a bulk crystal in our DFT code (22 atoms): 7 s on 16 vCPUs (AMD EPYC).", "HSE06 band edges of a bulk crystal in our DFT code (22 atoms): 16 s on 60 vCPUs (Intel Xeon).", "r²SCAN+rVV10 relaxation of a slab in our DFT code, 7 runs (30 to 118 atoms): 54 to 739 s each on 16 vCPUs (AMD EPYC, Intel Xeon).", "r²SCAN+rVV10 single point of a slab in our DFT code, 7 runs (30 to 118 atoms): 30 to 299 s each on 16 vCPUs (AMD EPYC, Intel Xeon)."]}